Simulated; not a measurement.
{"formula": "K2H4TeO6", "space_group": "C2/c", "property": "lattice thermal conductivity", "of": {"temperature_K": 300}, "method": {"name": "harmonic phonons by finite displacements in r²SCAN+rVV10", "program": "Our DFT code for the forces and phonopy 4.13 for the interpolation, with our own scripts for the force constants and sums", "known_error": "In our tests of r²SCAN, 11 of 136 crystals with a measured structure had an imaginary mode, and in 7 crystals whose lowest mode was at 20i to 73i cm⁻¹, VASP's lay within 9 cm⁻¹ of it."}, "notes": ["The values leave out spin–orbit coupling.", "The remaining notes are on the crystal's structure and ground state.", "The gap in r²SCAN+rVV10 is typically 20 to 30% too narrow, by our tests."], "caution": "Some of these results are doubtful; see the notes after them.", "values": {"conductivity_W_per_m_K": null}, "structure": {"cell": {"a": 6.507, "b": 11.28, "c": 9.004, "beta": 95.56}, "sites": [["K", "4e", 0, 0.1377, 0.25], ["K", "4e", 0, 0.8024, 0.25], ["H", "8f", 0.0469, 0.3665, 0.0261], ["H", "8f", 0.2252, 0.4533, 0.4792], ["Te", "4e", 0, 0.4798, 0.25], ["O", "8f", 0.1054, 0.3495, 0.1303], ["O", "8f", 0.1114, 0.4075, 0.6278], ["O", "8f", 0.2357, 0.0317, 0.6239]], "relaxed_in": "r²SCAN+rVV10", "starting_structure": "a guess, made by putting other elements into another crystal's structure, and relaxing or resizing it with learned potentials"}, "ground_state": {"method": "r²SCAN+rVV10", "program": "our DFT code", "energy_above_hull_meV_per_atom": 0, "magnetic_order": "none"}, "notes_on_the_results": {"notes": ["No conductivity was calculated, since the Boltzmann equation needs every phonon to be real.", "There are imaginary modes at 1 of the 6 wavevectors that were calculated. The lowest calculated mode is 37i cm⁻¹ at Γ. It has 64% of its kinetic energy on K and 32% on O. K moves furthest. So the crystal would distort at 0 K, unless zero-point motion prevents it. Heat can make such a structure stable, which harmonic phonons can't show."]}, "run_times": {"this_property": ["Our DFT code, r²SCAN+rVV10 single point (26 atoms, 40 k-points): 27 s on 4 vCPUs (Intel Xeon).", "Our DFT code, r²SCAN+rVV10 single point, 181 runs: from 7 s (26 atoms, 40 k-points) to 57 s (52 atoms, 20 k-points) on 16 vCPUs, summing to 68 min.", "Our DFT code, r²SCAN DFPT permittivity and Born charges with their ground state (26 atoms, 30 k-points, further k-points of its own for the field's response): 25 s on 16 vCPUs (Intel Xeon).", "phonopy, phonon spectrum and thermal properties from given force constants (26 atoms): 15 s on 4 vCPUs (AMD EPYC).", "phonopy, phonon density of states from given force constants (26 atoms): 6 s on 4 vCPUs (AMD EPYC).", "Together these used 18 vCPU-hours."]}}